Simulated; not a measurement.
{"material": "I4/mcm Ta₂Ni(101) on Pm-3m CsPbF₃(100)", "family": "metals on semiconductors and insulators", "design": {"substrate": "CsPbF3", "film": "Ta2Ni", "fit": 1}, "method": "One abrupt interface between two stoichiometric slabs in vacuum, at 0 K, with the film strained to the substrate. Indices are on the axes of each space group's standard setting. Each crystal was relaxed beforehand in r²SCAN+rVV10 in VASP. The learned potential PET-MAD ranked its faces and endings, and with D3 chose the arrangement, and but for magnetic metals and some other magnets set the film's thinning and inner displacements and each slab's far face, which DFT holds as they are. r²SCAN+rVV10 in our DFT code (PAW, 480 eV, dipole correction) relaxed up to 6 Å on each side of the interface, and the same atoms of each slab alone, for up to three pairs of endings. The values are those of the pair with the highest work of separation less the cost of its two cuts, which is the potential's less what the bare slabs gain in DFT. Band edges are those of the unstrained bulk crystals in HSE06, plus any spin–orbit shift, lined up by the atoms' potentials in each slab's middle, and followed to the interface along any field there. The spin–orbit shifts of CsPbF₃ are HSE06's own, on that build. They're how far the whole zone's edges move, against the mean potential, when the coupling is turned on.", "check_against_measurements": {"summary": "The barriers were compared with published measurements on 249 pairs, whatever face was measured and with a pair's two barriers related by its measured gap, and were 0.45 eV off for electrons and 0.53 for holes (root mean square), with the largest misses on wide gaps. Their differences between two substrates under one metal beat predicting none, though for electrons only narrowly without the gaps of over 5 eV, but those between two metals on one substrate didn't: they were 0.44 eV off against 0.38, though 70% of those measured at 0.2 eV or more had the right sign. The works were compared with those of 62 pairs, mostly from liquid drops on ceramics or glass and then raised by 28% (the median by which the solid metals' calculated surface energies exceed their liquids' measured surface tensions), and were 0.76 J/m² too high on average, most of all on nitrides, SiC and diamond, and their differences were worse than predicting none (1.04 against 0.54 J/m²). The dipole is unchecked. Where two metals' barriers were calculated to differ by 0.65 eV or more, the measured difference was typically a third of that, so a ranking of metals is the calculation's, and may not hold in real contacts. The 25 electron barriers that were calculated at 0.6 eV or less, with 1.5 eV or more for holes, were 0.5 eV too low on average. About a fifth of the library was added after this comparison: most of its magnets, ordered alloys and semimetals, every crystal of over 24 atoms, and those with Pr, Nd or a noble gas. Eleven electron barriers with those metals, seven of them Cr's, were then 0.77 eV off, or 0.43 without Cr on BN, which was 2.2 eV too low. Three more were stopped unfinished.", "properties": {"electron barrier": {"bar": "missed, with an error in a change of substrate of 0.63 eV, against a bar of 0.40 and 1.31 for predicting no change", "least_change_taken_as_resolved": "0.65 eV"}, "hole barrier": {"bar": "missed, with an error in a change of substrate of 0.80 eV, against a bar of 0.40 and 1.71 for predicting no change", "least_change_taken_as_resolved": "0.8 eV"}}, "failed": {"a barrier's change between two metals on one substrate": "an error of 0.44 eV, against a bar of 0.40 and 0.38 for predicting no change", "work of separation": "an error in a change of 1.04 J/m², against a bar of 0.45 and 0.54 for predicting no change"}}, "known_limit": "Against measurements of liquid metals on crystals with a gap, this method's works of separation did worse than predicting no change. They are those of ideal, clean faces, and can be many times the measured ones, above all on diamond, SiC and nitrides.", "warnings": ["Nothing tests how far the two crystals would react in time, or whether this interface could be grown. Other faces, endings or oxygen contents can give very different values."], "caution": "Some of these results are doubtful; see the notes after them.", "substrate": {"formula": "CsPbF3", "space_group": "Pm-3m", "lattice_lengths_A": [4.801, 4.801, 4.801], "face": "(100)", "cells_in_the_ending": 1, "outer_planes_before_relaxing": "PbF₂, CsF at 2.4 Å", "on_the_relaxed_bare_face": "each element's outermost atom lies at a depth of 0.0 Å for Pb, 0.4 Å for F and 2.3 Å for Cs", "hse06_gap_eV": 2.59, "r2scan_rvv10_gap_without_spin_orbit_coupling_eV": 3.04, "spin_orbit_coupling_included": true, "bare_ionisation_energy_eV": 4.74, "bare_electron_affinity_eV": 2.15}, "film": {"formula": "Ta2Ni", "space_group": "I4/mcm", "lattice_lengths_A": [6.167, 6.167, 4.831], "face": "(101)", "cells_in_the_ending": 1, "outer_planes_before_relaxing": "Ta, Ta at 1.2 Å, Ni at 1.6 Å, Ta at 1.9 Å", "on_the_relaxed_bare_face": "each element's outermost atom lies at a depth of 0.0 Å for Ta and 1.3 Å for Ni", "note": "The lattice lengths are the unstrained crystal's, and the bare levels the strained film's.", "bare_work_function_eV": 3.4}, "fit": "4 cells of Ta₂Ni(101) on 4 of CsPbF₃(100), with [1-1-1] along [010], in 92.2 Å² and 164 atoms; the film is strained by −0.7% and −3.9% in the plane and +1.9% along its normal", "values": {"electron_barrier_eV": 1.93, "hole_barrier_eV": 0.66, "work_of_separation_J_per_m2": 1.98, "shortest_distance_across_A": 1.96, "interface_dipole_eV": -0.68}, "standard_errors": {"work_of_separation_J_per_m2": 0.18, "electron_barrier_eV": 0.3, "hole_barrier_eV": 0.3, "interface_dipole_eV": 0.84, "shortest_distance_across_A": 0.01}, "definitions": {"electron_barrier_eV": "The substrate's conduction edge less the Fermi level.", "hole_barrier_eV": "The Fermi level less the substrate's valence edge.", "work_of_separation_J_per_m2": "The energy to part the interface into two relaxed slabs, with the film still strained.", "shortest_distance_across_A": "The shortest distance between an atom of the substrate and one of the film.", "interface_dipole_eV": "How far joining raises the film's levels against the substrate's, from where a common vacuum level puts them.", "standard_errors": "Rough allowances for tied endings, a field in a slab, charge in r²SCAN's bands or a semimetal's gap on the k-mesh. They aren't statistical, and leave out the method's own error."}, "search": ["the learned potential PET-MAD, with D3's dispersion, relaxed 48 placings of 6 pairs of endings, and has a work of separation of 2.20 J/m² for this one", "CsPbF₃ ends, before relaxing and in one cell of its face, in PbF₂, CsF at 2.4 Å", "Ta₂Ni ends, before relaxing and in one cell of its face, in Ta, Ta at 1.2 Å, Ni at 1.6 Å, Ta at 1.9 Å"], "other_endings": ["in the same DFT with Ta₂Ni ending in Ta, Ni at 0.3 Å, Ta at 0.7 Å, Ta at 1.9 Å, which ranks 0.03 J/m² behind: electron barrier 1.34 eV, hole barrier 1.25 eV, dipole +1.01 eV and work of separation 1.61 J/m², with a bare work function of 4.50 eV for Ta₂Ni and Ta–F nearest across (its joined cell's furthest atom, of F, moved 3.62 Å; less sure, for a rearranged joined cell and the start of a reaction or of mixing)", "in the same DFT with Ta₂Ni ending in Ni, Ta at 0.3 Å, Ta at 1.6 Å, Ni at 1.9 Å, which ranks 0.18 J/m² behind: electron barrier 2.11 eV, hole barrier 0.48 eV, dipole −0.23 eV and work of separation 1.77 J/m², with a bare work function of 4.03 eV for Ta₂Ni and Ni–F nearest across (its joined cell's furthest atom, of F, moved 3.39 Å; less sure, for a rearranged joined cell and the start of a reaction or of mixing)", "another pair of endings ties with the first, in this ranking or in the potential's alone, so its values could have come first"], "bonding": "shortest distance across 1.96 Å (Ta–F, the film's atom first); contacts within 1.17 times their covalent radii and 0.7 Å of both atoms' shortest: Ta–F 8.7 per nm² at 1.96–2.16 Å, Ni–Pb 2.2 per nm² at 2.77–2.88 Å, Ta–Pb 5.4 per nm² at 2.96–3.65 Å", "structure": {"cell_A": [[4.801, 0.0, 0.0], [0.0, 19.206, 0.0], [0.0, 0.0, 44.8]], "symbols": "Cs F Pb F F Cs F Pb F F Cs F Pb F F Cs F Pb F F Cs F Pb F F Cs F Pb F F Cs F Pb F F Cs F Pb F F Cs F Pb F F Cs F Pb F F Cs F Pb F F Cs F Pb F F Cs F Pb F F Cs F Pb F F Cs F Pb F F Cs F Pb F F Ni Ta Ta Ni Ta Ta Ni Ta Ta Ni Ta Ta Ni Ta Ta Ni Ta Ta Ni Ta Ta Ni Ta Ta Ni Ta Ta Ni Ta Ta Ni Ta Ta Ni Ta Ta Ni Ta Ta Ni Ta Ta Ni Ta Ta Ni Ta Ta Ni Ta Ta Ni Ta Ta Ni Ta Ta Ni Ta Ta Ni Ta Ta Ni Ta Ta Ni Ta Ta Ni Ta Ta Ni Ta Ta Ni Ta Ta Ni Ta Ta Ni Ta Ta", "substrate_atoms": 80, "positions_from_the_learned_potential_A": [[0.02, 0.0, 6.84], [2.38, 2.4, 6.68], [2.43, 2.42, 8.98], [0.06, 2.37, 8.86], [2.35, 0.02, 8.87], [0.0, 0.0, 11.52], [2.4, 2.4, 11.52], [2.4, 2.4, 13.92], [0.0, 2.4, 13.92], [2.4, 0.0, 13.92], [0.0, 0.0, 16.32], [2.4, 2.4, 16.32], [2.4, 2.4, 18.72], [0.0, 2.4, 18.72], [2.4, 0.0, 18.72], [4.55, 19.1, 21.09], [2.77, 2.56, 21.07], [3.35, 2.66, 23.93], [1.0, 3.59, 23.44], [2.03, 0.07, 23.28], [0.02, 4.8, 6.84], [2.38, 7.2, 6.68], [2.43, 7.22, 8.98], [0.06, 7.17, 8.86], [2.35, 4.82, 8.87], [0.0, 4.8, 11.52], [2.4, 7.2, 11.52], [2.4, 7.2, 13.92], [0.0, 7.2, 13.92], [2.4, 4.8, 13.92], [0.0, 4.8, 16.32], [2.4, 7.2, 16.32], [2.4, 7.2, 18.72], [0.0, 7.2, 18.72], [2.4, 4.8, 18.72], [0.07, 4.76, 20.82], [2.49, 6.96, 21.08], [2.5, 7.38, 23.67], [4.8, 8.46, 23.56], [0.23, 5.94, 23.59], [0.02, 9.61, 6.84], [2.38, 12.0, 6.68], [2.43, 12.02, 8.98], [0.06, 11.97, 8.86], [2.35, 9.63, 8.87], [0.0, 9.6, 11.52], [2.4, 12.0, 11.52], [2.4, 12.0, 13.92], [0.0, 12.0, 13.92], [2.4, 9.6, 13.92], [0.0, 9.6, 16.32], [2.4, 12.0, 16.32], [2.4, 12.0, 18.72], [0.0, 12.0, 18.72], [2.4, 9.6, 18.72], [4.75, 9.57, 20.81], [2.2, 12.13, 21.15], [2.17, 11.67, 23.58], [4.58, 10.96, 23.53], [2.32, 9.58, 22.65], [0.02, 14.41, 6.84], [2.38, 16.81, 6.68], [2.43, 16.82, 8.98], [0.06, 16.78, 8.86], [2.35, 14.43, 8.87], [0.0, 14.4, 11.52], [2.4, 16.81, 11.52], [2.4, 16.81, 13.92], [0.0, 16.81, 13.92], [2.4, 14.4, 13.92], [0.0, 14.4, 16.32], [2.4, 16.81, 16.32], [2.4, 16.81, 18.72], [0.0, 16.81, 18.72], [2.4, 14.4, 18.72], [0.08, 14.53, 21.02], [2.34, 16.85, 21.05], [0.65, 16.67, 24.21], [2.73, 14.52, 23.19], [4.76, 13.47, 24.46], [4.23, 0.89, 38.12], [0.71, 17.96, 37.65], [3.01, 18.64, 36.51], [3.07, 1.99, 36.29], [0.72, 1.25, 36.04], [0.7, 17.99, 34.68], [3.1, 17.25, 34.34], [3.16, 0.64, 33.99], [0.68, 1.21, 32.76], [1.95, 18.19, 32.42], [4.36, 17.46, 32.07], [3.2, 0.6, 30.83], [0.8, 19.08, 30.49], [2.06, 16.84, 30.16], [4.38, 17.42, 28.94], [4.45, 0.82, 28.56], [2.04, 0.05, 28.23], [2.07, 16.84, 26.86], [3.23, 1.68, 26.63], [4.5, 18.66, 26.42], [2.05, 0.05, 25.22], [0.62, 15.29, 38.12], [1.91, 13.15, 37.65], [4.22, 13.83, 36.51], [4.27, 16.39, 36.29], [1.92, 15.65, 36.04], [1.9, 13.19, 34.68], [4.3, 12.45, 34.34], [4.36, 15.04, 33.99], [1.88, 15.62, 32.76], [3.15, 13.39, 32.42], [0.76, 12.66, 32.07], [4.4, 15.01, 30.83], [2.0, 14.27, 30.47], [3.27, 12.06, 30.15], [0.78, 12.64, 28.9], [0.87, 15.21, 28.53], [3.25, 14.47, 28.19], [3.23, 11.99, 26.95], [4.45, 16.09, 26.66], [0.95, 13.83, 26.31], [3.18, 14.72, 25.1], [1.82, 10.49, 38.12], [3.11, 8.35, 37.65], [0.61, 9.03, 36.51], [0.66, 11.59, 36.29], [3.12, 10.85, 36.04], [3.1, 8.39, 34.68], [0.7, 7.65, 34.34], [0.76, 10.24, 33.99], [3.08, 10.81, 32.76], [4.35, 8.59, 32.42], [1.96, 7.86, 32.07], [0.79, 10.21, 30.83], [3.2, 9.47, 30.49], [4.47, 7.25, 30.16], [1.99, 7.82, 28.91], [2.07, 10.42, 28.57], [4.47, 9.66, 28.22], [4.46, 7.21, 26.91], [0.86, 11.28, 26.64], [2.2, 9.08, 26.41], [4.57, 9.67, 25.15], [3.02, 5.69, 38.12], [4.31, 3.55, 37.65], [1.81, 4.23, 36.51], [1.86, 6.79, 36.29], [4.32, 6.05, 36.04], [4.3, 3.59, 34.68], [1.9, 2.85, 34.34], [1.96, 5.44, 33.99], [4.28, 6.01, 32.76], [0.75, 3.78, 32.42], [3.16, 3.06, 32.07], [2.0, 5.4, 30.83], [4.4, 4.68, 30.48], [0.86, 2.45, 30.16], [3.18, 3.02, 28.94], [3.25, 5.62, 28.56], [0.85, 4.86, 28.19], [0.84, 2.39, 26.86], [2.03, 6.48, 26.55], [3.33, 4.27, 26.44], [0.83, 4.78, 25.1]], "relaxed_positions_A": [[0.02, 0.0, 6.84], [2.38, 2.4, 6.68], [2.43, 2.42, 8.98], [0.06, 2.37, 8.86], [2.35, 0.02, 8.87], [0.0, 0.0, 11.52], [2.4, 2.4, 11.52], [2.4, 2.4, 13.92], [0.0, 2.4, 13.92], [2.4, 0.0, 13.92], [0.0, 0.0, 16.32], [2.4, 2.4, 16.32], [2.4, 2.4, 18.72], [0.0, 2.4, 18.72], [2.4, 0.0, 18.72], [4.59, 19.11, 21.06], [2.7, 2.59, 21.09], [3.29, 2.71, 23.93], [0.91, 3.48, 23.53], [2.1, 0.02, 23.26], [0.02, 4.8, 6.84], [2.38, 7.2, 6.68], [2.43, 7.22, 8.98], [0.06, 7.17, 8.86], [2.35, 4.82, 8.87], [0.0, 4.8, 11.52], [2.4, 7.2, 11.52], [2.4, 7.2, 13.92], [0.0, 7.2, 13.92], [2.4, 4.8, 13.92], [0.0, 4.8, 16.32], [2.4, 7.2, 16.32], [2.4, 7.2, 18.72], [0.0, 7.2, 18.72], [2.4, 4.8, 18.72], [0.09, 4.68, 20.81], [2.61, 6.94, 21.15], [2.5, 7.41, 23.49], [4.78, 8.47, 23.54], [0.3, 5.94, 23.55], [0.02, 9.61, 6.84], [2.38, 12.0, 6.68], [2.43, 12.02, 8.98], [0.06, 11.97, 8.86], [2.35, 9.63, 8.87], [0.0, 9.6, 11.52], [2.4, 12.0, 11.52], [2.4, 12.0, 13.92], [0.0, 12.0, 13.92], [2.4, 9.6, 13.92], [0.0, 9.6, 16.32], [2.4, 12.0, 16.32], [2.4, 12.0, 18.72], [0.0, 12.0, 18.72], [2.4, 9.6, 18.72], [4.76, 9.6, 20.76], [2.03, 12.15, 21.15], [2.14, 11.74, 23.46], [4.56, 10.98, 23.58], [2.32, 9.57, 22.57], [0.02, 14.41, 6.84], [2.38, 16.81, 6.68], [2.43, 16.82, 8.98], [0.06, 16.78, 8.86], [2.35, 14.43, 8.87], [0.0, 14.4, 11.52], [2.4, 16.81, 11.52], [2.4, 16.81, 13.92], [0.0, 16.81, 13.92], [2.4, 14.4, 13.92], [0.0, 14.4, 16.32], [2.4, 16.81, 16.32], [2.4, 16.81, 18.72], [0.0, 16.81, 18.72], [2.4, 14.4, 18.72], [0.03, 14.62, 20.95], [2.37, 16.8, 21.06], [0.73, 16.6, 24.22], [2.71, 14.4, 23.23], [4.85, 13.55, 24.42], [4.19, 0.91, 38.18], [0.67, 17.98, 37.7], [2.98, 18.66, 36.57], [3.03, 2.01, 36.34], [0.68, 1.27, 36.09], [0.66, 18.02, 34.73], [3.06, 17.27, 34.39], [3.13, 0.66, 34.04], [0.65, 1.23, 32.81], [1.91, 18.21, 32.47], [4.32, 17.49, 32.12], [3.16, 0.63, 30.88], [0.77, 19.1, 30.52], [2.03, 16.86, 30.2], [4.37, 17.41, 28.98], [4.44, 0.81, 28.59], [2.04, 0.06, 28.23], [2.1, 16.81, 26.89], [3.27, 1.66, 26.61], [4.54, 18.63, 26.44], [2.13, -0.04, 25.21], [0.59, 15.32, 38.18], [1.87, 13.18, 37.7], [4.18, 13.86, 36.57], [4.23, 16.42, 36.34], [1.88, 15.67, 36.09], [1.86, 13.21, 34.73], [4.26, 12.47, 34.39], [4.33, 15.07, 34.04], [1.85, 15.64, 32.81], [3.11, 13.41, 32.47], [0.72, 12.68, 32.12], [4.36, 15.03, 30.88], [1.98, 14.29, 30.53], [3.26, 12.07, 30.18], [0.78, 12.64, 28.92], [0.87, 15.21, 28.6], [3.25, 14.46, 28.22], [3.25, 12.01, 26.93], [4.5, 16.08, 26.74], [0.95, 13.84, 26.32], [3.2, 14.72, 25.14], [1.79, 10.52, 38.18], [3.07, 8.38, 37.7], [0.58, 9.06, 36.57], [0.63, 11.61, 36.34], [3.08, 10.87, 36.09], [3.06, 8.41, 34.73], [0.66, 7.67, 34.39], [0.73, 10.27, 34.04], [3.05, 10.84, 32.81], [4.31, 8.61, 32.47], [1.92, 7.88, 32.12], [0.76, 10.23, 30.88], [3.17, 9.49, 30.53], [4.45, 7.27, 30.19], [1.98, 7.83, 28.93], [2.07, 10.43, 28.61], [4.46, 9.67, 28.25], [4.48, 7.23, 26.91], [0.88, 11.28, 26.67], [2.17, 9.05, 26.41], [4.56, 9.63, 25.19], [2.99, 5.71, 38.18], [4.27, 3.57, 37.7], [1.78, 4.25, 36.57], [1.83, 6.81, 36.34], [4.28, 6.07, 36.09], [4.26, 3.61, 34.73], [1.86, 2.87, 34.39], [1.93, 5.46, 34.04], [4.25, 6.04, 32.81], [0.71, 3.81, 32.47], [3.12, 3.08, 32.12], [1.96, 5.43, 30.88], [4.37, 4.69, 30.52], [0.84, 2.46, 30.18], [3.17, 3.01, 28.94], [3.25, 5.63, 28.59], [0.84, 4.87, 28.22], [0.87, 2.41, 26.91], [2.05, 6.47, 26.59], [3.3, 4.26, 26.45], [0.81, 4.79, 25.12]], "largest_force_eV_per_A": 0.016}, "notes_on_the_results": {"warnings": ["Alone, the slab of CsPbF₃ carries a field, by which its bare levels were moved 0.13 eV.", "The joined cell has rearranged, moving an atom of F in CsPbF₃ by 3.2 Å, and another search could end elsewhere.", "The crystals have begun to react or mix, and the values include that. These atoms have lost at least half of their shortest bonds to their own crystal, and are bonded to the other: 1 Pb of CsPbF₃ (from F to Ni) and 2 F of CsPbF₃ (from Pb to Ta).", "The comparison with measurements had no search of the whole zone, and took every spin–orbit shift from r²SCAN, so it doesn't test how the edges of CsPbF₃ are found here."]}, "run_times": ["structure search with the learned potential PET-MAD and D3 (164 atoms): 302 s on 16 vCPUs (Intel Xeon).", "r²SCAN+rVV10 potentials and edges of a bulk crystal in our DFT code (5 atoms): 5 s on 16 vCPUs (AMD EPYC).", "HSE06 band edges of a bulk crystal in our DFT code (5 atoms): 5 s on 16 vCPUs (AMD EPYC).", "r²SCAN+rVV10 relaxation of a slab in our DFT code, 7 runs (80 to 164 atoms): 46 to 2,523 s each on 16 vCPUs (AMD EPYC).", "r²SCAN+rVV10 single point of a slab in our DFT code, 3 runs (164 atoms): 239 to 337 s each on 60 vCPUs (Intel Xeon).", "r²SCAN+rVV10 single point of a slab in our DFT code, 4 runs (80 to 84 atoms): 110 to 178 s each on 16 vCPUs (AMD EPYC).", "HSE06 band edges of CsPbF₃, at listed points and over the zone, in our DFT code (5 atoms): 9 s on 16 vCPUs (AMD EPYC).", "HSE06 band edges of CsPbF₃ over the zone, without and with spin–orbit coupling, each started from r²SCAN, in our DFT code (5 atoms): 24 s on 16 vCPUs (Intel Xeon)."]}